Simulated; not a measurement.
{"series": "Paramagnetic defects on a site of N in β-Si₃N₄, at the charge -3", "what_changes": "what is there (a small v is a vacancy)", "about": "These values are gathered from the members' own records, and the series may have further members that aren't given here. A pair of members is compared in the methods that have both. The methods disagree on it if two put it in opposite orders, each by more than any stated margin, and it's otherwise too close to tell if one is within that margin. Signs are counted likewise. A percentage is null where the mean size is within the margin. Agreement between methods doesn't show that they're right.", "quantities": [{"quantity": "the principal hyperfine coupling of ¹⁴N, for the shell and along the axis where it's largest in HSE06, in MHz", "methods_and_checks": ["These are calculated by DFT in VASP, in HSE06, a dielectric-dependent PBE0, r²SCAN and PBEsol, all at HSE06's static structure, with no spin–orbit coupling. Even in the hybrids, a small isotropic part can be off by tens of per cent or more for that reason, as each record's tests on radicals show. Each cell has one k-point. For the same spin density a coupling goes as 1/S. Against measured couplings, HSE06's median error in size was 7% for nuclei other than transition-metal guests' own, which passed our check, and 39% for those, which missed it: d³ and d⁵ ions were too small, and the d⁷ and d⁸ ions of Co, Ni and Cu too large."], "members": [{"member": "As_N, S = 1/2", "note": "on site 2 of N's 2 kinds (3 Si at a mean 1.74 Å in the crystal); never the lowest charge", "HSE06": 22.4, "DD-PBE0": 22.4, "r²SCAN": 24.0, "PBEsol": 19.1}, {"member": "Sb_N, S = 1/2", "note": "on site 2 of N's 2 kinds (3 Si at a mean 1.74 Å in the crystal); never the lowest charge", "HSE06": 33.1, "DD-PBE0": 33.1, "r²SCAN": 36.0, "PBEsol": 30.6}], "agreement": {"margin": 1.0, "all methods": {"on_each_member's_sign": {"agree": 2, "disagree": 0}, "on_each_pair's_order": {"agree": 1, "disagree": 0}}, "DD-PBE0 against HSE06": {"on_each_member's_sign": {"agree": 2, "disagree": 0}, "on_each_pair's_order": {"agree": 1, "disagree": 0}, "mean_difference": 0.0, "mean_absolute_difference_as_percent_of_the_mean_size": 0.0, "mean_absolute_difference_in_changes_between_members_as_percent_of_their_mean_size": 0.0}, "r²SCAN against HSE06": {"on_each_member's_sign": {"agree": 2, "disagree": 0}, "on_each_pair's_order": {"agree": 1, "disagree": 0}, "mean_difference": 2.25, "mean_absolute_difference_as_percent_of_the_mean_size": 8.1, "mean_absolute_difference_in_changes_between_members_as_percent_of_their_mean_size": 12.1}, "PBEsol against HSE06": {"on_each_member's_sign": {"agree": 2, "disagree": 0}, "on_each_pair's_order": {"agree": 1, "disagree": 0}, "mean_difference": -2.9, "mean_absolute_difference_as_percent_of_the_mean_size": 10.5, "mean_absolute_difference_in_changes_between_members_as_percent_of_their_mean_size": 7.5}}}, {"quantity": "the principal hyperfine coupling of ²⁹Si, for the shell and along the axis where it's largest in HSE06, in MHz", "methods_and_checks": ["These are calculated by DFT in VASP, in HSE06, a dielectric-dependent PBE0, r²SCAN and PBEsol, all at HSE06's static structure, with no spin–orbit coupling. Even in the hybrids, a small isotropic part can be off by tens of per cent or more for that reason, as each record's tests on radicals show. Each cell has one k-point. For the same spin density a coupling goes as 1/S. Against measured couplings, HSE06's median error in size was 7% for nuclei other than transition-metal guests' own, which passed our check, and 39% for those, which missed it: d³ and d⁵ ions were too small, and the d⁷ and d⁸ ions of Co, Ni and Cu too large."], "members": [{"member": "As_N, S = 1/2", "note": "on site 2 of N's 2 kinds (3 Si at a mean 1.74 Å in the crystal); never the lowest charge", "HSE06": -275.0, "DD-PBE0": -275.0, "r²SCAN": -292.0, "PBEsol": -282.0}, {"member": "Sb_N, S = 1/2", "note": "on site 2 of N's 2 kinds (3 Si at a mean 1.74 Å in the crystal); never the lowest charge", "HSE06": -124.0, "DD-PBE0": -124.0, "r²SCAN": -120.0, "PBEsol": -127.0}], "agreement": {"margin": 1.0, "all methods": {"on_each_member's_sign": {"agree": 2, "disagree": 0}, "on_each_pair's_order": {"agree": 1, "disagree": 0}}, "DD-PBE0 against HSE06": {"on_each_member's_sign": {"agree": 2, "disagree": 0}, "on_each_pair's_order": {"agree": 1, "disagree": 0}, "mean_difference": 0.0, "mean_absolute_difference_as_percent_of_the_mean_size": 0.0, "mean_absolute_difference_in_changes_between_members_as_percent_of_their_mean_size": 0.0}, "r²SCAN against HSE06": {"on_each_member's_sign": {"agree": 2, "disagree": 0}, "on_each_pair's_order": {"agree": 1, "disagree": 0}, "mean_difference": -6.5, "mean_absolute_difference_as_percent_of_the_mean_size": 5.3, "mean_absolute_difference_in_changes_between_members_as_percent_of_their_mean_size": 13.9}, "PBEsol against HSE06": {"on_each_member's_sign": {"agree": 2, "disagree": 0}, "on_each_pair's_order": {"agree": 1, "disagree": 0}, "mean_difference": -5.0, "mean_absolute_difference_as_percent_of_the_mean_size": 2.5, "mean_absolute_difference_in_changes_between_members_as_percent_of_their_mean_size": 2.6}}}]}